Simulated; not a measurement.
{"series": "Pairs of P on a site of Si with a defect on a site of Si in orthorhombic Si2N2O, at the charge -2", "what_changes": "the partner", "about": "These values are gathered from the members' own records, and the series may have further members that aren't given here. A pair of members is compared in the methods that have both. The methods disagree on it if two put it in opposite orders, each by more than any stated margin, and it's otherwise too close to tell if one is within that margin. Signs are counted likewise. A percentage is null where the mean size is within the margin. Agreement between methods doesn't show that they're right.", "quantities": [{"quantity": "the relaxation volume with the Fermi level tied to the valence band's edge, in Å³", "methods_and_checks": ["Plane-wave PAW DFT, from supercells' stresses, with each method on its own lattice. Against measurements, and as a share of their mean size, HSE06 missed the volumes of 12 dopants in Si, Ge, GaAs and diamond by 20% on average, the pressure shifts of 16 levels in Si, Ge, GaAs and InP by 19%, and the traceless dipoles of 6 defects in Si and diamond by 26%, with every clear sign right. Most of those levels' shifts are largely the band's own. No other host was checked, and so no oxide or nitride."], "members": [{"member": "Al on a site of Si", "note": "In the search this pair lay above its separated parts at every Fermi level, so it isn't bound, and would last only while they can't move.", "HSE06": 16.0, "DD-r²SCAN": 16.5, "r²SCAN": 18.1, "HSEsol": 16.3}, {"member": "B on a site of Si", "note": "In the search this pair lay above its separated parts at every Fermi level, so it isn't bound, and would last only while they can't move.", "HSE06": 0.0, "DD-r²SCAN": 0.7, "r²SCAN": 2.3}, {"member": "P on a site of Si", "HSE06": 11.1, "DD-r²SCAN": 12.4, "r²SCAN": 13.4}], "agreement": {"margin": 0.7, "all methods": {"on_each_member's_sign": {"agree": 2, "disagree": 0, "too_close_to_tell": 1}, "on_each_pair's_order": {"agree": 3, "disagree": 0}}, "DD-r²SCAN against HSE06": {"on_each_member's_sign": {"agree": 2, "disagree": 0, "too_close_to_tell": 1}, "on_each_pair's_order": {"agree": 3, "disagree": 0}, "mean_difference": 0.833, "mean_absolute_difference_as_percent_of_the_mean_size": 9.2, "mean_absolute_difference_in_changes_between_members_as_percent_of_their_mean_size": 5.0}, "r²SCAN against HSE06": {"on_each_member's_sign": {"agree": 2, "disagree": 0, "too_close_to_tell": 1}, "on_each_pair's_order": {"agree": 3, "disagree": 0}, "mean_difference": 2.23, "mean_absolute_difference_as_percent_of_the_mean_size": 24.7, "mean_absolute_difference_in_changes_between_members_as_percent_of_their_mean_size": 1.2}}}]}